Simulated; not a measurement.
{"material": "Fm-3m Rh(100) on 4H SiC(10-10)", "family": "metals on semiconductors and insulators", "design": {"substrate": "SiC 4H", "film": "Rh", "fit": 1}, "method": "One abrupt interface between two stoichiometric slabs in vacuum, at 0 K, with the film strained to the substrate. Indices are on the axes of each space group's standard setting. Each crystal was relaxed beforehand in r²SCAN+rVV10 in VASP. The learned potential PET-MAD ranked its faces and endings, and with D3 chose the arrangement, and but for magnetic metals and some other magnets set the film's thinning and inner displacements and each slab's far face, which DFT holds as they are. r²SCAN+rVV10 in our DFT code (PAW, 480 eV, dipole correction) relaxed up to 6 Å on each side of the interface, and the same atoms of each slab alone, for up to three pairs of endings. The values are those of the pair with the highest work of separation less the cost of its two cuts, which is the potential's less what the bare slabs gain in DFT. Band edges are those of the unstrained bulk crystals in HSE06, plus any spin–orbit shift from r²SCAN in VASP, lined up by the atoms' potentials in each slab's middle, and followed to the interface along any field there.", "check_against_measurements": {"summary": "The barriers were compared with published measurements on 249 pairs, whatever face was measured and with a pair's two barriers related by its measured gap, and were 0.45 eV off for electrons and 0.53 for holes (root mean square), with the largest misses on wide gaps. Their differences between two substrates under one metal beat predicting none, though for electrons only narrowly without the gaps of over 5 eV, but those between two metals on one substrate didn't: they were 0.44 eV off against 0.38, though 70% of those measured at 0.2 eV or more had the right sign. The works were compared with those of 62 pairs, mostly from liquid drops on ceramics or glass and then raised by 28% (the median by which the solid metals' calculated surface energies exceed their liquids' measured surface tensions), and were 0.76 J/m² too high on average, most of all on nitrides, SiC and diamond, and their differences were worse than predicting none (1.04 against 0.54 J/m²). The dipole is unchecked. Where two metals' barriers were calculated to differ by 0.65 eV or more, the measured difference was typically a third of that, so a ranking of metals is the calculation's, and may not hold in real contacts. The 25 electron barriers that were calculated at 0.6 eV or less, with 1.5 eV or more for holes, were 0.5 eV too low on average. About a fifth of the library was added after this comparison: most of its magnets, ordered alloys and semimetals, every crystal of over 24 atoms, and those with Pr, Nd or a noble gas. Eleven electron barriers with those metals, seven of them Cr's, were then 0.77 eV off, or 0.43 without Cr on BN, which was 2.2 eV too low. Three more were stopped unfinished.", "properties": {"electron barrier": {"bar": "missed, with an error in a change of substrate of 0.63 eV, against a bar of 0.40 and 1.31 for predicting no change", "least_change_taken_as_resolved": "0.65 eV"}, "hole barrier": {"bar": "missed, with an error in a change of substrate of 0.80 eV, against a bar of 0.40 and 1.71 for predicting no change", "least_change_taken_as_resolved": "0.8 eV"}}, "failed": {"a barrier's change between two metals on one substrate": "an error of 0.44 eV, against a bar of 0.40 and 0.38 for predicting no change", "work of separation": "an error in a change of 1.04 J/m², against a bar of 0.45 and 0.54 for predicting no change"}}, "known_limit": "Against measurements of liquid metals on crystals with a gap, this method's works of separation did worse than predicting no change. They are those of ideal, clean faces, and can be many times the measured ones, above all on diamond, SiC and nitrides.", "warnings": ["Nothing tests how far the two crystals would react in time, or whether this interface could be grown. Other faces, endings or oxygen contents can give very different values."], "caution": "Some of these results are doubtful; see the notes after them.", "substrate": {"formula": "SiC", "space_group": "P6_3mc (4H)", "lattice_lengths_A": [3.074, 3.074, 10.063], "face": "(10-10)", "cells_in_the_ending": 1, "outer_planes_before_relaxing": "SiC, Si₂C₂ at 0.9 Å, SiC at 1.8 Å, SiC at 2.7 Å", "on_the_relaxed_bare_face": "each element's outermost atom lies at a depth of 0.0 Å for C and 0.1 Å for Si", "hse06_gap_eV": 3.14, "r2scan_rvv10_gap_without_spin_orbit_coupling_eV": 2.57, "spin_orbit_coupling_included": false, "bare_ionisation_energy_eV": 6.39, "bare_electron_affinity_eV": 3.25}, "film": {"formula": "Rh", "space_group": "Fm-3m", "lattice_lengths_A": [3.795, 3.795, 3.795], "face": "(100)", "cells_in_the_ending": 1, "outer_planes_before_relaxing": "Rh, Rh at 1.9 Å", "note": "The lattice lengths are the unstrained crystal's, and the bare levels the strained film's.", "bare_work_function_eV": 5.2}, "fit": "13 cells of Rh(100) on 3 of SiC(10-10), with [05-1] along [1-210], in 92.8 Å² and 259 atoms; the film is strained by +4.0% and −4.7% in the plane and +0.9% along its normal", "values": {"electron_barrier_eV": 2.01, "hole_barrier_eV": 1.13, "work_of_separation_J_per_m2": 3.99, "shortest_distance_across_A": 2.0, "interface_dipole_eV": -0.05}, "standard_errors": {}, "definitions": {"electron_barrier_eV": "The substrate's conduction edge less the Fermi level.", "hole_barrier_eV": "The Fermi level less the substrate's valence edge.", "work_of_separation_J_per_m2": "The energy to part the interface into two relaxed slabs, with the film still strained.", "shortest_distance_across_A": "The shortest distance between an atom of the substrate and one of the film.", "interface_dipole_eV": "How far joining raises the film's levels against the substrate's, from where a common vacuum level puts them."}, "search": ["the learned potential PET-MAD, with D3's dispersion, relaxed 32 placings, and has a work of separation of 4.33 J/m² for this one", "SiC ends, before relaxing and in one cell of its face, in SiC, Si₂C₂ at 0.9 Å, SiC at 1.8 Å, SiC at 2.7 Å"], "other_endings": [], "bonding": "shortest distance across 2.00 Å (Rh–C, the film's atom first); contacts within 1.17 times their covalent radii and 0.7 Å of both atoms' shortest: Rh–C 8.6 per nm² at 2.00–2.31 Å, Rh–Si 17.2 per nm² at 2.31–2.95 Å", "structure": {"cell_A": [[9.222, 0.0, 0.0], [0.0, 10.063, 0.0], [0.0, 0.0, 44.8]], "symbols": "Si C Si Si C C Si C Si C Si Si C C Si C Si C Si Si C C Si C Si C Si Si C C Si C Si C Si Si C C Si C Si C Si Si C C Si C Si C Si Si C C Si C Si C Si Si C C Si C Si C Si Si C C Si C Si C Si Si C C Si C Si C Si Si C C Si C Si C Si Si C C Si C Si C Si Si C C Si C Si C Si Si C C Si C Si C Si Si C C Si C Si C Si Si C C Si C Si C Si Si C C Si C Si C Si Si C C Si C Si C Si Si C C Si C Si C Si Si C C Si C Si C Si Si C C Si C Rh Rh Rh Rh Rh Rh Rh Rh Rh Rh Rh Rh Rh Rh Rh Rh Rh Rh Rh Rh Rh Rh Rh Rh Rh Rh Rh Rh Rh Rh Rh Rh Rh Rh Rh Rh Rh Rh Rh Rh Rh Rh Rh Rh Rh Rh Rh Rh Rh Rh Rh Rh Rh Rh Rh Rh Rh Rh Rh Rh Rh Rh Rh Rh Rh Rh Rh Rh Rh Rh Rh Rh Rh Rh Rh Rh Rh Rh Rh Rh Rh Rh Rh Rh Rh Rh Rh Rh Rh Rh Rh", "substrate_atoms": 168, "positions_from_the_learned_potential_A": [[1.54, 2.4, 7.24], [1.54, 0.69, 7.18], [3.07, 9.98, 7.78], [3.07, 5.07, 8.09], [3.07, 8.19, 8.02], [3.07, 3.26, 7.79], [1.54, 7.62, 8.76], [1.54, 5.69, 8.83], [0.0, 2.47, 9.74], [9.22, 0.63, 9.7], [1.54, 0.0, 10.57], [1.54, 5.05, 10.63], [1.54, 8.18, 10.61], [1.54, 3.17, 10.56], [3.07, 7.58, 11.47], [3.07, 5.66, 11.48], [1.54, 2.52, 12.37], [1.54, 0.62, 12.37], [3.07, 0.0, 13.25], [3.07, 5.03, 13.25], [3.07, 8.18, 13.25], [3.07, 3.15, 13.25], [1.54, 7.55, 14.14], [1.54, 5.66, 14.14], [0.0, 2.52, 15.03], [0.0, 0.62, 15.03], [1.54, 0.0, 15.92], [1.54, 5.03, 15.92], [1.54, 8.18, 15.92], [1.54, 3.15, 15.92], [3.07, 7.55, 16.8], [3.07, 5.66, 16.8], [1.54, 2.52, 17.69], [1.54, 0.62, 17.69], [3.07, 0.0, 18.58], [3.07, 5.03, 18.58], [3.07, 8.18, 18.58], [3.07, 3.15, 18.58], [1.54, 7.55, 19.47], [1.54, 5.66, 19.47], [0.0, 2.52, 20.38], [9.22, 0.63, 20.36], [1.53, 0.02, 21.26], [1.54, 5.02, 21.22], [1.52, 8.19, 21.22], [1.54, 3.14, 21.29], [3.08, 7.54, 22.03], [3.07, 5.66, 22.06], [1.54, 2.52, 23.12], [1.52, 0.66, 23.04], [9.2, 0.12, 24.02], [9.2, 5.03, 23.86], [9.2, 8.28, 23.89], [0.02, 3.13, 24.05], [1.58, 7.53, 24.55], [1.56, 5.64, 24.64], [4.61, 2.4, 7.24], [4.61, 0.69, 7.18], [6.15, 9.98, 7.78], [6.15, 5.07, 8.09], [6.15, 8.19, 8.02], [6.15, 3.26, 7.79], [4.61, 7.62, 8.76], [4.61, 5.69, 8.83], [3.07, 2.47, 9.74], [3.07, 0.63, 9.7], [4.61, 0.0, 10.57], [4.61, 5.05, 10.63], [4.61, 8.18, 10.61], [4.61, 3.17, 10.56], [6.15, 7.58, 11.47], [6.15, 5.66, 11.48], [4.61, 2.52, 12.37], [4.61, 0.62, 12.37], [6.15, 0.0, 13.25], [6.15, 5.03, 13.25], [6.15, 8.18, 13.25], [6.15, 3.15, 13.25], [4.61, 7.55, 14.14], [4.61, 5.66, 14.14], [3.07, 2.52, 15.03], [3.07, 0.62, 15.03], [4.61, 0.0, 15.92], [4.61, 5.03, 15.92], [4.61, 8.18, 15.92], [4.61, 3.15, 15.92], [6.15, 7.55, 16.8], [6.15, 5.66, 16.8], [4.61, 2.52, 17.69], [4.61, 0.62, 17.69], [6.15, 0.0, 18.58], [6.15, 5.03, 18.58], [6.15, 8.18, 18.58], [6.15, 3.15, 18.58], [4.61, 7.55, 19.47], [4.61, 5.66, 19.47], [3.08, 2.52, 20.39], [3.07, 0.63, 20.37], [4.61, 0.02, 21.27], [4.61, 5.02, 21.22], [4.61, 8.2, 21.2], [4.62, 3.13, 21.29], [6.15, 7.55, 22.04], [6.15, 5.67, 22.05], [4.63, 2.52, 23.13], [4.59, 0.65, 23.09], [3.03, 0.03, 23.98], [3.08, 4.99, 23.83], [3.07, 8.22, 23.76], [3.09, 3.15, 23.94], [4.61, 7.55, 24.57], [4.61, 5.71, 24.55], [7.68, 2.4, 7.24], [7.68, 0.69, 7.18], [9.22, 9.98, 7.78], [9.22, 5.07, 8.09], [9.22, 8.19, 8.02], [9.22, 3.26, 7.79], [7.68, 7.62, 8.76], [7.68, 5.69, 8.83], [6.15, 2.47, 9.74], [6.15, 0.63, 9.7], [7.68, 0.0, 10.57], [7.68, 5.05, 10.63], [7.68, 8.18, 10.61], [7.68, 3.17, 10.56], [9.22, 7.58, 11.47], [9.22, 5.66, 11.48], [7.68, 2.52, 12.37], [7.68, 0.62, 12.37], [9.22, 0.0, 13.25], [9.22, 5.03, 13.25], [9.22, 8.18, 13.25], [9.22, 3.15, 13.25], [7.68, 7.55, 14.14], [7.68, 5.66, 14.14], [6.15, 2.52, 15.03], [6.15, 0.62, 15.03], [7.68, 0.0, 15.92], [7.68, 5.03, 15.92], [7.68, 8.18, 15.92], [7.68, 3.15, 15.92], [9.22, 7.55, 16.8], [9.22, 5.66, 16.8], [7.68, 2.52, 17.69], [7.68, 0.62, 17.69], [9.22, 0.0, 18.58], [9.22, 5.03, 18.58], [9.22, 8.18, 18.58], [9.22, 3.15, 18.58], [7.68, 7.55, 19.47], [7.68, 5.66, 19.47], [6.15, 2.52, 20.39], [6.14, 0.63, 20.37], [7.69, 0.03, 21.27], [7.69, 5.03, 21.23], [7.7, 8.2, 21.22], [7.7, 3.15, 21.29], [9.22, 7.55, 22.11], [0.01, 5.66, 22.09], [7.68, 2.54, 23.13], [7.67, 0.66, 23.05], [6.15, 0.03, 24.0], [6.14, 5.03, 23.83], [6.12, 8.24, 23.75], [6.16, 3.19, 23.96], [7.59, 7.6, 24.68], [7.67, 5.76, 24.51], [5.83, 7.27, 37.62], [6.18, 5.34, 35.8], [6.53, 3.41, 33.89], [6.18, 5.34, 31.98], [6.53, 3.38, 30.06], [6.18, 5.31, 28.28], [6.46, 3.21, 26.06], [0.15, 8.05, 37.62], [0.5, 6.11, 35.8], [0.86, 4.18, 33.89], [0.51, 6.11, 31.98], [0.84, 4.15, 30.06], [0.49, 6.08, 28.27], [0.83, 4.13, 26.07], [7.24, 9.59, 37.62], [7.6, 7.66, 35.8], [7.95, 5.73, 33.89], [7.6, 7.66, 31.98], [7.95, 5.72, 30.1], [7.73, 7.77, 28.22], [7.92, 5.68, 26.48], [3.7, 8.82, 37.62], [4.05, 6.88, 35.8], [4.41, 4.95, 33.89], [4.05, 6.89, 31.98], [4.38, 4.92, 30.09], [4.01, 6.87, 28.29], [4.47, 5.02, 26.43], [1.57, 0.31, 37.62], [1.92, 8.43, 35.8], [2.28, 6.5, 33.89], [1.92, 8.44, 31.98], [2.27, 6.48, 30.12], [1.86, 8.45, 28.23], [2.22, 6.46, 26.49], [8.66, 1.85, 37.62], [9.02, 9.98, 35.8], [0.15, 8.05, 33.89], [9.02, 9.98, 31.98], [0.16, 8.04, 30.14], [9.07, 0.07, 28.05], [0.16, 8.34, 26.17], [6.54, 3.4, 37.62], [6.89, 1.47, 35.8], [7.24, 9.6, 33.89], [6.89, 1.47, 31.98], [7.28, 9.63, 30.04], [6.87, 1.5, 28.05], [7.16, 9.7, 26.23], [5.12, 1.08, 37.62], [5.47, 9.21, 35.8], [5.82, 7.28, 33.89], [5.47, 9.21, 31.98], [5.85, 7.3, 30.09], [5.48, 9.24, 28.2], [5.88, 7.29, 26.57], [2.99, 2.63, 37.62], [3.34, 0.69, 35.8], [3.7, 8.82, 33.89], [3.34, 0.7, 31.98], [3.7, 8.83, 30.08], [3.33, 0.7, 28.21], [3.7, 8.72, 26.4], [0.86, 4.18, 37.62], [1.21, 2.24, 35.8], [1.57, 0.31, 33.89], [1.22, 2.24, 31.98], [1.55, 0.3, 30.06], [1.23, 2.27, 28.0], [1.88, 0.47, 26.06], [7.95, 5.72, 37.62], [8.31, 3.79, 35.8], [8.66, 1.86, 33.89], [8.31, 3.79, 31.98], [8.67, 1.86, 30.01], [8.28, 3.72, 28.09], [8.8, 1.75, 25.83], [4.41, 4.95, 37.62], [4.76, 3.01, 35.8], [5.12, 1.08, 33.89], [4.76, 3.02, 31.98], [5.13, 1.09, 30.05], [4.76, 2.99, 28.09], [4.95, 1.0, 26.16], [2.28, 6.5, 37.62], [2.63, 4.56, 35.8], [2.99, 2.63, 33.89], [2.63, 4.57, 31.98], [2.97, 2.61, 30.04], [2.6, 4.48, 28.16], [3.07, 2.82, 26.0]], "relaxed_positions_A": [[1.54, 2.4, 7.24], [1.54, 0.69, 7.18], [3.07, 9.98, 7.78], [3.07, 5.07, 8.09], [3.07, 8.19, 8.02], [3.07, 3.26, 7.79], [1.54, 7.62, 8.76], [1.54, 5.69, 8.83], [0.0, 2.47, 9.74], [9.22, 0.63, 9.7], [1.54, 0.0, 10.57], [1.54, 5.05, 10.63], [1.54, 8.18, 10.61], [1.54, 3.17, 10.56], [3.07, 7.58, 11.47], [3.07, 5.66, 11.48], [1.54, 2.52, 12.37], [1.54, 0.62, 12.37], [3.07, 0.0, 13.25], [3.07, 5.03, 13.25], [3.07, 8.18, 13.25], [3.07, 3.15, 13.25], [1.54, 7.55, 14.14], [1.54, 5.66, 14.14], [0.0, 2.52, 15.03], [0.0, 0.62, 15.03], [1.54, 0.0, 15.92], [1.54, 5.03, 15.92], [1.54, 8.18, 15.92], [1.54, 3.15, 15.92], [3.07, 7.55, 16.8], [3.07, 5.66, 16.8], [1.54, 2.52, 17.69], [1.54, 0.62, 17.69], [3.07, 0.0, 18.58], [3.07, 5.03, 18.58], [3.07, 8.18, 18.58], [3.07, 3.15, 18.58], [1.54, 7.55, 19.47], [1.54, 5.66, 19.47], [-0.0, 2.52, 20.38], [9.21, 0.63, 20.36], [1.52, 0.01, 21.26], [1.54, 5.02, 21.22], [1.52, 8.19, 21.23], [1.53, 3.14, 21.28], [3.08, 7.53, 22.03], [3.07, 5.65, 22.07], [1.53, 2.51, 23.11], [1.51, 0.65, 23.04], [9.19, 0.13, 24.03], [9.2, 4.99, 23.88], [9.19, 8.28, 23.93], [-0.01, 3.11, 24.01], [1.57, 7.5, 24.55], [1.56, 5.63, 24.67], [4.61, 2.4, 7.24], [4.61, 0.69, 7.18], [6.15, 9.98, 7.78], [6.15, 5.07, 8.09], [6.15, 8.19, 8.02], [6.15, 3.26, 7.79], [4.61, 7.62, 8.76], [4.61, 5.69, 8.83], [3.07, 2.47, 9.74], [3.07, 0.63, 9.7], [4.61, 0.0, 10.57], [4.61, 5.05, 10.63], [4.61, 8.18, 10.61], [4.61, 3.17, 10.56], [6.15, 7.58, 11.47], [6.15, 5.66, 11.48], [4.61, 2.52, 12.37], [4.61, 0.62, 12.37], [6.15, 0.0, 13.25], [6.15, 5.03, 13.25], [6.15, 8.18, 13.25], [6.15, 3.15, 13.25], [4.61, 7.55, 14.14], [4.61, 5.66, 14.14], [3.07, 2.52, 15.03], [3.07, 0.62, 15.03], [4.61, 0.0, 15.92], [4.61, 5.03, 15.92], [4.61, 8.18, 15.92], [4.61, 3.15, 15.92], [6.15, 7.55, 16.8], [6.15, 5.66, 16.8], [4.61, 2.52, 17.69], [4.61, 0.62, 17.69], [6.15, 0.0, 18.58], [6.15, 5.03, 18.58], [6.15, 8.18, 18.58], [6.15, 3.15, 18.58], [4.61, 7.55, 19.47], [4.61, 5.66, 19.47], [3.07, 2.52, 20.38], [3.07, 0.62, 20.37], [4.6, 0.02, 21.28], [4.61, 5.01, 21.22], [4.61, 8.2, 21.21], [4.61, 3.13, 21.29], [6.14, 7.54, 22.05], [6.15, 5.66, 22.05], [4.62, 2.52, 23.14], [4.58, 0.64, 23.11], [3.0, 0.03, 24.0], [3.08, 4.98, 23.84], [3.05, 8.22, 23.77], [3.07, 3.14, 23.97], [4.6, 7.54, 24.57], [4.61, 5.71, 24.56], [7.68, 2.4, 7.24], [7.68, 0.69, 7.18], [9.22, 9.98, 7.78], [9.22, 5.07, 8.09], [9.22, 8.19, 8.02], [9.22, 3.26, 7.79], [7.68, 7.62, 8.76], [7.68, 5.69, 8.83], [6.15, 2.47, 9.74], [6.15, 0.63, 9.7], [7.68, 0.0, 10.57], [7.68, 5.05, 10.63], [7.68, 8.18, 10.61], [7.68, 3.17, 10.56], [9.22, 7.58, 11.47], [9.22, 5.66, 11.48], [7.68, 2.52, 12.37], [7.68, 0.62, 12.37], [9.22, 0.0, 13.25], [9.22, 5.03, 13.25], [9.22, 8.18, 13.25], [9.22, 3.15, 13.25], [7.68, 7.55, 14.14], [7.68, 5.66, 14.14], [6.15, 2.52, 15.03], [6.15, 0.62, 15.03], [7.68, 0.0, 15.92], [7.68, 5.03, 15.92], [7.68, 8.18, 15.92], [7.68, 3.15, 15.92], [9.22, 7.55, 16.8], [9.22, 5.66, 16.8], [7.68, 2.52, 17.69], [7.68, 0.62, 17.69], [9.22, 0.0, 18.58], [9.22, 5.03, 18.58], [9.22, 8.18, 18.58], [9.22, 3.15, 18.58], [7.68, 7.55, 19.47], [7.68, 5.66, 19.47], [6.15, 2.52, 20.38], [6.14, 0.62, 20.37], [7.68, 0.02, 21.27], [7.69, 5.02, 21.23], [7.7, 8.19, 21.23], [7.69, 3.14, 21.28], [9.21, 7.54, 22.12], [0.01, 5.65, 22.1], [7.67, 2.53, 23.11], [7.65, 0.65, 23.05], [6.14, 0.02, 24.01], [6.14, 5.02, 23.82], [6.11, 8.23, 23.76], [6.16, 3.19, 23.97], [7.58, 7.58, 24.69], [7.68, 5.75, 24.52], [5.84, 7.29, 37.66], [6.2, 5.36, 35.83], [6.55, 3.43, 33.92], [6.2, 5.36, 32.01], [6.55, 3.41, 30.1], [6.19, 5.32, 28.3], [6.5, 3.27, 26.11], [0.17, 8.07, 37.66], [0.52, 6.13, 35.83], [0.88, 4.2, 33.92], [0.52, 6.14, 32.01], [0.86, 4.19, 30.11], [0.52, 6.11, 28.26], [0.9, 4.2, 26.23], [7.26, 9.62, 37.66], [7.61, 7.68, 35.83], [7.97, 5.75, 33.92], [7.62, 7.68, 32.01], [7.97, 5.75, 30.11], [7.7, 7.77, 28.26], [7.92, 5.7, 26.5], [3.71, 8.84, 37.66], [4.07, 6.91, 35.83], [4.42, 4.98, 33.92], [4.07, 6.91, 32.01], [4.41, 4.95, 30.12], [4.04, 6.89, 28.31], [4.47, 5.0, 26.46], [1.59, 0.33, 37.66], [1.94, 8.45, 35.83], [2.29, 6.52, 33.92], [1.94, 8.46, 32.01], [2.28, 6.52, 30.14], [1.9, 8.49, 28.24], [2.3, 6.51, 26.5], [8.68, 1.88, 37.66], [9.03, 10.0, 35.83], [0.17, 8.07, 33.92], [9.03, 10.01, 32.01], [0.17, 8.08, 30.15], [9.08, 0.05, 28.11], [0.14, 8.24, 26.23], [6.55, 3.42, 37.66], [6.91, 1.49, 35.83], [7.26, 9.62, 33.92], [6.91, 1.49, 32.01], [7.29, 9.65, 30.08], [6.92, 1.52, 28.1], [7.22, 9.68, 26.3], [5.13, 1.1, 37.66], [5.49, 9.23, 35.83], [5.84, 7.3, 33.92], [5.49, 9.23, 32.01], [5.86, 7.33, 30.13], [5.49, 9.28, 28.22], [5.88, 7.3, 26.58], [3.0, 2.65, 37.66], [3.36, 0.71, 35.83], [3.71, 8.85, 33.92], [3.36, 0.72, 32.01], [3.71, 8.86, 30.11], [3.35, 0.75, 28.2], [3.73, 8.81, 26.39], [0.88, 4.2, 37.66], [1.23, 2.26, 35.83], [1.58, 0.33, 33.92], [1.23, 2.27, 32.01], [1.57, 0.34, 30.09], [1.23, 2.29, 28.08], [1.75, 0.39, 26.17], [7.97, 5.75, 37.66], [8.32, 3.81, 35.83], [8.68, 1.88, 33.92], [8.33, 3.81, 32.01], [8.68, 1.89, 30.07], [8.3, 3.76, 28.14], [8.8, 1.85, 25.87], [4.42, 4.97, 37.66], [4.78, 3.04, 35.83], [5.13, 1.11, 33.92], [4.78, 3.04, 32.01], [5.14, 1.11, 30.09], [4.78, 3.01, 28.14], [5.09, 1.05, 26.25], [2.3, 6.52, 37.66], [2.65, 4.58, 35.83], [3.0, 2.65, 33.92], [2.65, 4.59, 32.01], [3.0, 2.64, 30.08], [2.63, 4.5, 28.23], [3.06, 2.71, 26.07]], "largest_force_eV_per_A": 0.063}, "notes_on_the_results": {"warnings": ["Alone, the slab of SiC has states deep in its gap, as a face that isn't fully reconstructed does. Its bare levels, the dipole and the work may therefore be far from a real surface's, and so may the line-up where the crystals hardly bond."]}, "run_times": ["structure search with the learned potential PET-MAD and D3 (259 atoms): 855 s on 16 vCPUs (AMD EPYC).", "r²SCAN+rVV10 potentials and edges of a bulk crystal in our DFT code (8 atoms): 9 s on 16 vCPUs (AMD EPYC).", "HSE06 band edges of a bulk crystal in our DFT code (8 atoms): 6 s on 16 vCPUs (AMD EPYC).", "r²SCAN+rVV10 relaxation of a slab in our DFT code, 3 runs (91 to 259 atoms): 63 to 1,104 s each on 16 vCPUs (AMD EPYC).", "r²SCAN+rVV10 single point of a slab in our DFT code (259 atoms): 472 s on 60 vCPUs (AMD EPYC).", "r²SCAN+rVV10 single point of a slab in our DFT code, 2 runs (91 to 168 atoms): 123 to 175 s each on 16 vCPUs (AMD EPYC)."]}